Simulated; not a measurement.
{"formula": "Sc3RhPd2", "space_group": "P4/mmm", "property": "orbital make-up of the electronic states", "method": {"name": "r²SCAN, with Löwdin's projections of the states", "program": "our DFT code", "known_error": "In our tests on 61 crystals, our DFT code and VASP agreed within 0.05 eV on a centre and 1 point on a share nine times in ten, but another choice of orbitals often changes a share by 10 to 60% of itself, and typically moves a centre by 0.1 eV, or by 0.3 for an early metal's d and 0.7 for a metal's p."}, "notes": ["Our DFT code projects the states on free atoms' orbitals, made orthogonal by Löwdin's method, and our own script averages over energy, so counts and shares are approximate.", "A shell's centre is the mean energy of the middle 80% of its filled states, over all its element's atoms, and its marks are the means around their 10% and 90% points. Its count includes its share of the bonds, so a formally empty shell has one too.", "Energies are from the Fermi level, and states are counted down to −12 eV, or −17 for Sc 3d. A shell may have gaps between its marks, so its centre is a mean and needn't be a level. Weight in a distant band can pull a mark far out, and the centre too.", "Densities of states are of both spins, and are converged to about 5%, except beside narrow peaks and in dips. Those at the Fermi level are averaged over about 0.1 eV, so beside a steep edge they take in its tail.", "The rest of the states lies in shells that aren't named, such as most elements' outer s, or in no orbital, as between the atoms. Most metals' empty p shells aren't projected on, so their neighbours' counts and shares take in part of that weight.", "The d shell of Sc is wide enough to take in part of the neighbours' states, so its weight in the filled states and at the Fermi level can be too high."], "structure": {"cell": {"a": 3.243, "c": 9.936}, "sites": [["Sc", "1a", 0, 0, 0], ["Sc", "2g", 0, 0, 0.3387], ["Rh", "1d", 0.5, 0.5, 0.5], ["Pd", "2h", 0.5, 0.5, 0.1684]], "relaxed_in": "r²SCAN", "starting_structure": "a guess, made by putting other elements into another crystal's structure, and relaxing or resizing it with learned potentials"}, "values": {"filled_shells": {"Sc 3d": {"electrons_per_atom": 1.7, "centre_eV": -2.61, "lower_mark_eV": -4.5, "upper_mark_eV": -0.4}, "Rh 4d": {"electrons_per_atom": 8.4, "centre_eV": -3.01, "lower_mark_eV": -4.2, "upper_mark_eV": -1.9}, "Pd 4d": {"electrons_per_atom": 9.3, "centre_eV": -3.74, "lower_mark_eV": -4.6, "upper_mark_eV": -2.6}}, "states_at_the_fermi_level_per_eV_per_atom": 0.54, "mean_states_per_eV_per_atom_in_ranges_from_the_fermi_level": {"−1.5 to 0 eV": 0.42, "−0.3 to 0 eV": 0.51, "0 to 0.3 eV": 0.69, "0 to 1.5 eV": 1.08}, "shares_at_the_fermi_level_percent": {"Sc 3d": 46, "Rh 4d": 14, "Pd 4d": 11, "the rest": 28}, "states_at_the_fermi_level_per_eV_per_atom_of_its_element": {"Sc 3d": 0.5, "Rh 4d": 0.47, "Pd 4d": 0.18}}, "ground_state": {"method": "r²SCAN", "program": "our DFT code", "energy_above_hull_meV_per_atom": 5, "magnetic_order": "none"}, "notes_on_the_results": {"notes": ["Within 1.5 eV of the Fermi level the density of states, per eV and atom and averaged over about 0.1 eV, is highest (1.56) at +1.15 eV. Within 1.5 eV of the Fermi level it is lowest (0.33) at −0.80 eV."]}, "run_times": {"this_property": ["Our DFT code, r²SCAN single point with density of states (6 atoms, 484 k-points, 2,800-point k-mesh for the density of states): 29 s on 4 vCPUs (AMD EPYC)."]}}